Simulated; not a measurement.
{"formula": "Sr2ZnSb2", "space_group": "Ibam", "property": "effective masses", "method": {"name": "r²SCAN+rVV10 without spin–orbit coupling or phonons, as the bare bands' conductivity masses, averaged over each edge's carriers at 300 K", "program": "The DFT code and BoltzTraP2 26.3.1", "known_error": "In our tests against HSE06 with spin–orbit coupling, r²SCAN's mean masses were 8% off for the electrons of 12 semiconductors and 13% off for the holes of nine, which were mostly too light."}, "notes": ["A carrier's mass is the harmonic mean over directions.", "The distance to the next band is the least at one k-point, among the states within 0.1 eV of the edge.", "Spin–orbit coupling on its heavy atoms can change the masses markedly.", "Coordinates of k are in the reciprocal axes of the conventional cell.", "The remaining notes are on the crystal's structure and ground state.", "With spin–orbit coupling a gap in r²SCAN+rVV10 is usually too narrow, so it needn't be nearer the real one than the gap without."], "caution": "The crystal's structure or ground state is in some doubt; see the notes after the results.", "values": {"electron_mass_mₑ": 0.53, "electron_masses_by_direction_mₑ": {"along b": 0.32, "along a": 0.71, "along c": 0.91}, "electron_density_of_states_mass_mₑ": 0.57, "effective_density_of_conduction_states_at_300_K_per_cm3": 1.1e+19, "conduction_bottom_at": "zone-boundary point k = (0, 1, 0)", "distance_to_the_next_conduction_band_eV": 0.55, "hole_mass_mₑ": 0.47, "hole_masses_by_direction_mₑ": {"along b": 0.36, "along a": 0.52, "along c": 0.6}, "hole_density_of_states_mass_mₑ": 0.61, "effective_density_of_valence_states_at_300_K_per_cm3": 1.2e+19, "valence_top_at": "Γ", "distance_to_the_next_valence_band_eV": 0.0}, "structure": {"cell": {"a": 6.893, "b": 13.542, "c": 6.742}, "sites": [["Sr", "8j", 0.2038, 0.3632, 0], ["Zn", "4a", 0, 0, 0.25], ["Sb", "8j", 0.2153, 0.1156, 0]], "relaxed_in": "r²SCAN+rVV10", "starting_structure": "a guess, made by putting other elements into another crystal's structure, and relaxing or resizing it with learned potentials"}, "ground_state": {"method": "r²SCAN+rVV10", "program": "dft", "energy_above_hull_meV_per_atom": 0, "magnetic_order": "none"}, "notes_on_the_results": {"notes": ["The remaining notes are on the crystal's structure and ground state.", "In r²SCAN+rVV10, a gap as narrow as this crystal's is often half the real one, or less."]}, "run_times": {"this_property": ["r²SCAN+rVV10 single point with band energies, 6 runs (10 atoms, 75 k-points): from 11 s (bands at 40 k-points) to 20 s (bands at 320 k-points) on 16 vCPUs (AMD EPYC), summing to 96 s.", "BoltzTraP2, band interpolation and Boltzmann transport (10 atoms, 4 bands, 586 irreducible k-points): 14 s on 4 vCPUs (AMD EPYC).", "Together these used 27 vCPU-minutes."]}}